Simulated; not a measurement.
{"series": "Adsorption of PCl3 on monoclinic HfO₂(-111)", "what_changes": "how the surface is ended", "about": "These values are gathered from the members' own records, and the series may have further members that aren't given here. A pair of members is compared in the methods that have both. The methods disagree on it if two put it in opposite orders, each by more than any stated margin, and it's otherwise too close to tell if one is within that margin. Signs are counted likewise. A percentage is null where the mean size is within the margin. Agreement between methods doesn't show that they're right.", "quantities": [{"quantity": "adsorption energy, in eV", "methods_and_checks": ["Plane-wave PAW DFT, with one adsorbate in a periodic slab's cell. A learned potential proposed the poses, r²SCAN+rVV10 relaxed the best, and the other functionals took its lowest structure, which they relaxed again on metals and left as it was elsewhere, so another form may be lower in them. Each value is for the lowest structure found in which the adsorbate stays whole, counted from the clean slab and the free adsorbate, and is negative for binding. A member that reacted in every start, or in effect in its lowest structure, is missing. Reactions weren't searched for and no barrier was calculated, so a member with no remark on a lower product may be only metastable too. Members can also differ in their cell, as each one's coverage shows, and unlike surfaces in their slab's thickness and in how fully they're ended."], "members": [{"member": "bare monoclinic HfO₂(-111)", "note": "0.8 per nm²; Cl bonded to the surface's Hf at 2.65 Å; the search also met a lower product of a reaction, at -3.11 eV in r²SCAN+rVV10; its class is unchecked against measurements", "r²SCAN+rVV10": -1.12, "rev-vdW-DF2": -0.9, "RPBE-D3": -0.64, "HSE06-D3": -1.26, "ωB97M-V": -1.12}, {"member": "fluorinated monoclinic HfO₂(-111), with 18.3 F per nm²", "note": "0.8 per nm²; P partly bonded to the surface's Hf at 3.28 Å; counted from a metastable form of the clean slab; its class is unchecked against measurements", "r²SCAN+rVV10": -0.56, "rev-vdW-DF2": -0.35, "RPBE-D3": -0.26, "HSE06-D3": -0.67, "ωB97M-V": -0.58}, {"member": "hydroxylated monoclinic HfO₂(-111), with 2.3 terminal OH and 2.3 bridging OH per nm²", "note": "0.8 per nm²; Cl bonded to the surface's Hf at 2.88 Å; the search also met a lower product of a reaction, at -2.68 eV in r²SCAN+rVV10; its class is unchecked against measurements", "r²SCAN+rVV10": -0.91, "rev-vdW-DF2": -0.75, "RPBE-D3": -0.62, "HSE06-D3": -0.99, "ωB97M-V": -0.94}], "agreement": {"margin": 0.05, "all methods": {"on_each_member's_sign": {"agree": 3, "disagree": 0}, "on_each_pair's_order": {"agree": 2, "disagree": 0, "too_close_to_tell": 1}}, "rev-vdW-DF2 against r²SCAN+rVV10": {"on_each_member's_sign": {"agree": 3, "disagree": 0}, "on_each_pair's_order": {"agree": 3, "disagree": 0}, "mean_difference": 0.197, "mean_absolute_difference_as_percent_of_the_mean_size": 22.8, "mean_absolute_difference_in_changes_between_members_as_percent_of_their_mean_size": 10.7}, "RPBE-D3 against r²SCAN+rVV10": {"on_each_member's_sign": {"agree": 3, "disagree": 0}, "on_each_pair's_order": {"agree": 2, "disagree": 0, "too_close_to_tell": 1}, "mean_difference": 0.357, "mean_absolute_difference_as_percent_of_the_mean_size": 41.3, "mean_absolute_difference_in_changes_between_members_as_percent_of_their_mean_size": 33.9}, "HSE06-D3 against r²SCAN+rVV10": {"on_each_member's_sign": {"agree": 3, "disagree": 0}, "on_each_pair's_order": {"agree": 3, "disagree": 0}, "mean_difference": -0.11, "mean_absolute_difference_as_percent_of_the_mean_size": 12.7, "mean_absolute_difference_in_changes_between_members_as_percent_of_their_mean_size": 10.7}, "ωB97M-V against r²SCAN+rVV10": {"on_each_member's_sign": {"agree": 3, "disagree": 0}, "on_each_pair's_order": {"agree": 3, "disagree": 0}, "mean_difference": -0.0167, "mean_absolute_difference_as_percent_of_the_mean_size": 1.9, "mean_absolute_difference_in_changes_between_members_as_percent_of_their_mean_size": 5.4}}}]}